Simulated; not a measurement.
{"material": "P6₃mc CdS(11-20) on I-42d ZnCN₂(110)", "family": "junctions of semiconductors and insulators", "design": {"substrate": "ZnCN2", "film": "CdS", "fit": 1}, "method": "One abrupt interface between two stoichiometric slabs in vacuum, at 0 K, with the film strained to the substrate. Indices are on the axes of each space group's standard setting. Each crystal was relaxed beforehand in r²SCAN+rVV10 in VASP. The learned potential PET-MAD ranked its faces and endings, and with D3 chose the arrangement, and but for magnetic metals and some other magnets set the film's thinning and inner displacements and each slab's far face, which DFT holds as they are. r²SCAN+rVV10 in our DFT code (PAW, 480 eV, dipole correction) relaxed up to 6 Å on each side of the interface, and the same atoms of each slab alone, for up to three pairs of endings. The values are those of the pair with the highest work of separation less the cost of its two cuts, which is the potential's less what the bare slabs gain in DFT. Band edges are those of the unstrained bulk crystals in HSE06, plus any spin–orbit shift from r²SCAN in VASP, lined up by the atoms' potentials in each slab's middle, and followed to the interface along any field there.", "check_against_measurements": {"summary": "The valence offsets were compared with published measurements on 103 pairs, whatever face was measured, and the conduction offsets on 40, many of them derived from measured gaps. They were 0.91 and 0.93 eV off (root mean square). Half of the valence offsets were within 0.38 eV, but 19 missed by over 1 eV, and the worst by 3.9 eV. Sorted afterwards, those with a face that is said to be made neutral by a partly filled plane, or with a warning of a field, did no better than predicting no change, and those with a gap of over 6 eV were about 1.2 eV off. The work and the dipole are unchecked. About a fifth of the library was added after this comparison: most of its magnets, ordered alloys and semimetals, every crystal of over 24 atoms, and those with Pr, Nd or a noble gas.", "properties": {"valence offset": {"bar": "missed, with a mean error in a change of 0.92 eV, against a bar of 0.35 and 1.76 for predicting no change", "least_change_taken_as_resolved": "0.95 eV"}, "conduction offset": {"bar": "missed, with a mean error in a change of 0.70 eV, against a bar of 0.35 and 1.42 for predicting no change", "least_change_taken_as_resolved": "0.95 eV"}}}, "known_limit": "Our DFT code often warns that a k-mesh, which is shifted off Γ, lacks the crystal's symmetry. For 107 bulk crystals with that warning, the HSE06 gaps were within 0.1 eV of VASP's. Its effect on the slabs is untested.", "warnings": ["Nothing tests how far the two crystals would react in time, or whether this interface could be grown. Other faces, endings or oxygen contents can give very different values."], "substrate": {"formula": "ZnCN2", "space_group": "I-42d", "lattice_lengths_A": [8.693, 8.693, 5.449], "face": "(110)", "cells_in_the_ending": 1, "outer_planes_before_relaxing": "N, ZnC at 0.5 Å, N₂ at 0.8 Å, ZnC at 1.1 Å", "on_the_relaxed_bare_face": "each element's outermost atom lies at a depth of 0.0 Å for N, 0.3 Å for C and 0.9 Å for Zn", "hse06_gap_eV": 4.92, "r2scan_rvv10_gap_without_spin_orbit_coupling_eV": 3.79, "spin_orbit_coupling_included": true, "bare_ionisation_energy_eV": 7.4, "bare_electron_affinity_eV": 2.48}, "film": {"formula": "CdS", "space_group": "P6_3mc", "lattice_lengths_A": [4.149, 4.149, 6.761], "face": "(11-20)", "cells_in_the_ending": 1, "outer_planes_before_relaxing": "Cd₂S₂, Cd₂S₂ at 2.1 Å", "on_the_relaxed_bare_face": "each element's outermost atom lies at a depth of 0.0 Å for S and 0.6 Å for Cd", "note": "The lattice lengths are the unstrained crystal's, and the bare levels the strained film's.", "hse06_gap_eV": 2.19, "r2scan_rvv10_gap_without_spin_orbit_coupling_eV": 1.59, "spin_orbit_coupling_included": true, "bare_ionisation_energy_eV": 6.71, "bare_electron_affinity_eV": 4.52}, "fit": "2 cells of CdS(11-20) on 3 of ZnCN₂(110), with [0001] along [1-1-1], in 100.5 Å² and 216 atoms; the film is strained by +4.0% and −0.6% in the plane and −2.0% along its normal", "values": {"valence_offset_eV": 0.63, "conduction_offset_eV": -2.09, "work_of_separation_J_per_m2": 0.55, "shortest_distance_across_A": 2.32, "interface_dipole_eV": -0.05, "alignment": "straddling (type I), with the lower conduction edge in CdS and the higher valence edge in CdS"}, "standard_errors": {}, "definitions": {"valence_offset_eV": "The film's valence edge less the substrate's.", "conduction_offset_eV": "The film's conduction edge less the substrate's.", "work_of_separation_J_per_m2": "The energy to part the interface into two relaxed slabs, with the film still strained.", "shortest_distance_across_A": "The shortest distance between an atom of the substrate and one of the film.", "interface_dipole_eV": "How far joining raises the film's levels against the substrate's, from where a common vacuum level puts them."}, "search": ["the learned potential PET-MAD, with D3's dispersion, relaxed 32 placings, and has a work of separation of 0.49 J/m² for this one", "ZnCN₂ ends, before relaxing and in one cell of its face, in N, ZnC at 0.5 Å, N₂ at 0.8 Å, ZnC at 1.1 Å", "CdS ends, before relaxing and in one cell of its face, in Cd₂S₂, Cd₂S₂ at 2.1 Å"], "other_endings": [], "bonding": "shortest distance across 2.32 Å (Cd–N, the film's atom first); contacts within 1.17 times their covalent radii and 0.7 Å of both atoms' shortest: Cd–N 3.0 per nm² at 2.32–2.35 Å, S–Zn 2.0 per nm² at 2.33–2.40 Å", "structure": {"cell_A": [[-2.725, 6.147, 0.0], [-13.623, -6.147, 0.0], [0.0, 0.0, 48.0]], "symbols": "N C Zn N N Zn C N N C Zn N N Zn C N N C Zn N N Zn C N N C Zn N N Zn C N N C Zn N N Zn C N N C Zn N N Zn C N N C Zn N N Zn C N N C Zn N N Zn C N N C Zn N N Zn C N N C Zn N N Zn C N N C Zn N N Zn C N N C Zn N N Zn C N N C Zn N N Zn C N N C Zn N N Zn C N N C Zn N N Zn C N N C Zn N N Zn C N N C Zn N N Zn C N N C Zn N N Zn C N Cd Cd S S Cd Cd S S Cd Cd S S Cd Cd S S Cd Cd S S Cd Cd S S Cd Cd S S Cd Cd S S Cd Cd S S Cd Cd S S Cd Cd S S Cd Cd S S Cd Cd S S Cd Cd S S Cd Cd S S Cd Cd S S Cd Cd S S Cd Cd S S", "substrate_atoms": 144, "positions_from_the_learned_potential_A": [[-7.2, 1.43, 6.51], [-6.1, 1.83, 6.73], [-4.85, 4.11, 7.32], [-4.94, 2.26, 6.94], [-3.66, -0.87, 7.26], [-8.86, 1.15, 7.38], [-4.78, -1.21, 7.61], [-5.88, -1.47, 8.05], [-8.66, 1.42, 9.44], [-7.54, 1.14, 9.83], [-3.4, 4.97, 10.03], [-6.42, 0.79, 10.19], [-5.02, 3.85, 10.28], [-4.78, 1.84, 10.52], [-6.13, 4.22, 10.64], [-4.51, -1.6, 11.04], [-9.97, 1.61, 12.51], [-8.85, 1.95, 12.9], [-4.77, -1.82, 13.03], [-7.74, 2.33, 13.23], [-3.65, 5.41, 13.39], [-6.13, 1.26, 13.59], [-4.77, 5.02, 13.72], [-5.88, 4.69, 14.11], [-5.88, 1.46, 15.59], [-10.22, 1.13, 15.97], [-3.41, -1.26, 16.1], [-9.1, 0.74, 16.3], [-7.74, 3.81, 16.46], [-7.49, 1.82, 16.66], [-6.13, -1.95, 16.79], [-4.52, 4.53, 17.18], [-7.28, 1.62, 18.67], [-6.15, 1.93, 19.02], [-4.77, 4.28, 19.18], [-5.03, 2.29, 19.32], [-3.65, -0.77, 19.46], [-8.87, 1.27, 19.79], [-4.76, -1.14, 19.8], [-5.88, -1.44, 20.19], [-8.67, 1.56, 21.78], [-7.56, 1.19, 22.13], [-3.45, 4.91, 22.29], [-6.45, 0.77, 22.4], [-5.08, 3.78, 22.43], [-4.83, 1.83, 22.82], [-6.18, 4.18, 22.8], [-4.52, -1.59, 23.24], [-1.75, 1.43, 6.51], [-14.28, -4.32, 6.73], [-13.02, -2.03, 7.32], [-13.12, -3.89, 6.94], [-14.56, -0.87, 7.26], [-3.41, 1.15, 7.38], [-15.68, -1.21, 7.61], [-3.16, 4.68, 8.05], [-3.21, 1.42, 9.44], [-2.09, 1.14, 9.83], [-11.58, -1.18, 10.03], [-0.97, 0.79, 10.19], [-13.19, -2.3, 10.28], [-12.96, -4.31, 10.52], [-14.3, -1.92, 10.64], [-15.4, -1.6, 11.04], [-4.52, 1.61, 12.51], [-3.41, 1.95, 12.9], [-2.04, 4.33, 13.03], [-2.29, 2.33, 13.23], [-11.83, -0.74, 13.39], [-0.68, 1.26, 13.59], [-12.94, -1.13, 13.72], [-14.06, -1.46, 14.11], [-14.06, -4.69, 15.59], [-4.77, 1.13, 15.97], [-14.3, -1.26, 16.1], [-3.65, 0.74, 16.3], [-2.29, 3.81, 16.46], [-2.04, 1.82, 16.66], [-3.41, 4.2, 16.79], [-12.69, -1.61, 17.18], [-1.79, 1.63, 18.68], [-14.33, -4.21, 19.11], [-12.93, -1.83, 19.17], [-13.23, -3.85, 19.55], [-14.58, -0.8, 19.44], [-3.45, 1.2, 19.71], [-15.68, -1.18, 19.82], [-3.15, 4.63, 20.24], [-3.25, 1.35, 21.73], [-2.09, 1.09, 21.99], [-11.64, -1.15, 22.3], [-0.91, 0.78, 22.18], [-13.29, -2.22, 22.38], [-13.14, -4.07, 21.81], [-14.42, -2.08, 22.85], [-1.94, 4.12, 23.27], [-12.65, 1.43, 6.51], [-11.55, 1.83, 6.73], [-7.57, -2.03, 7.32], [-10.39, 2.26, 6.94], [-9.11, -0.87, 7.26], [-11.58, -4.99, 7.38], [-10.23, -1.21, 7.61], [-11.33, -1.47, 8.05], [-11.38, -4.73, 9.44], [-12.99, 1.14, 9.83], [-6.13, -1.18, 10.03], [-11.87, 0.79, 10.19], [-7.75, -2.3, 10.28], [-10.23, 1.84, 10.52], [-8.85, -1.92, 10.64], [-9.96, -1.6, 11.04], [-12.69, -4.53, 12.51], [-11.58, -4.2, 12.9], [-10.22, -1.82, 13.03], [-10.46, -3.81, 13.23], [-6.38, -0.74, 13.39], [-11.58, 1.26, 13.59], [-7.49, -1.13, 13.72], [-8.61, -1.46, 14.11], [-11.33, 1.46, 15.59], [-12.94, -5.02, 15.97], [-8.85, -1.26, 16.1], [-14.55, 0.74, 16.3], [-10.46, -2.33, 16.46], [-10.22, -4.33, 16.66], [-11.58, -1.95, 16.79], [-7.24, -1.61, 17.18], [-12.66, 1.59, 18.61], [-11.57, 1.95, 19.03], [-7.52, -1.8, 19.17], [-10.47, 2.35, 19.38], [-9.12, -0.72, 19.56], [-11.54, -5.0, 19.57], [-10.24, -1.1, 19.88], [-11.36, -1.42, 20.26], [-11.32, -4.63, 21.55], [-12.98, 1.22, 22.05], [-6.11, -1.2, 22.18], [-11.9, 0.86, 22.48], [-7.76, -2.21, 22.45], [-10.29, 2.0, 22.81], [-8.81, -1.66, 22.77], [-9.84, -1.11, 23.1], [-10.34, -3.77, 40.87], [-10.19, -0.02, 40.87], [-11.71, -1.83, 41.49], [-10.69, 2.31, 41.49], [-7.17, -2.64, 39.44], [-13.14, -1.64, 39.44], [-8.21, -0.3, 39.33], [-14.16, 0.71, 39.33], [-10.58, -4.17, 37.28], [-9.73, -0.1, 37.28], [-11.61, -1.83, 37.36], [-10.77, 2.24, 37.35], [-7.17, -2.67, 35.3], [-13.1, -1.66, 35.3], [-8.18, -0.31, 35.3], [-14.17, 0.67, 35.3], [-10.58, -4.21, 33.27], [-9.69, -0.12, 33.27], [-11.58, -1.85, 33.27], [-10.76, 2.21, 33.27], [-7.17, -2.67, 31.23], [-13.1, -1.66, 31.24], [-8.18, -0.31, 31.24], [-14.17, 0.67, 31.23], [-10.54, -4.2, 29.25], [-9.59, -0.09, 29.14], [-11.47, -1.83, 29.3], [-10.72, 2.21, 29.17], [-7.1, -2.67, 27.16], [-13.08, -1.7, 27.35], [-8.12, -0.32, 27.05], [-14.18, 0.61, 27.28], [-10.29, -4.03, 25.66], [-10.0, -0.45, 25.34], [-11.8, -2.14, 25.27], [-10.59, 2.02, 25.19], [-3.53, -0.7, 40.87], [-3.37, 3.06, 40.87], [-4.9, 1.24, 41.49], [-3.88, 5.38, 41.49], [-0.36, 0.43, 39.44], [-6.33, 1.43, 39.44], [-1.4, 2.77, 39.33], [-7.35, 3.79, 39.33], [-3.77, -1.1, 37.28], [-2.92, 2.98, 37.28], [-4.8, 1.24, 37.36], [-3.95, 5.31, 37.35], [-0.36, 0.4, 35.3], [-6.29, 1.42, 35.3], [-1.37, 2.76, 35.3], [-7.36, 3.74, 35.3], [-3.76, -1.13, 33.27], [-2.88, 2.95, 33.27], [-4.77, 1.22, 33.27], [-3.95, 5.28, 33.27], [-0.36, 0.4, 31.23], [-6.29, 1.42, 31.24], [-1.37, 2.76, 31.24], [-7.36, 3.74, 31.23], [-3.77, -1.09, 29.23], [-2.98, 2.96, 29.26], [-4.85, 1.24, 29.14], [-3.98, 5.31, 29.23], [-0.42, 0.49, 27.18], [-6.28, 1.51, 27.0], [-1.39, 2.84, 27.29], [-7.34, 3.82, 27.16], [-3.78, -0.82, 25.34], [-2.83, 3.43, 25.33], [-4.59, 1.57, 25.12], [-1.33, -0.56, 25.16]], "relaxed_positions_A": [[-7.2, 1.43, 6.51], [-6.1, 1.83, 6.73], [-4.85, 4.11, 7.32], [-4.94, 2.26, 6.94], [-3.66, -0.87, 7.26], [-8.86, 1.15, 7.38], [-4.78, -1.21, 7.61], [-5.88, -1.47, 8.05], [-8.66, 1.42, 9.44], [-7.54, 1.14, 9.83], [-3.4, 4.97, 10.03], [-6.42, 0.79, 10.19], [-5.02, 3.85, 10.28], [-4.78, 1.84, 10.52], [-6.13, 4.22, 10.64], [-4.51, -1.6, 11.04], [-9.97, 1.61, 12.51], [-8.85, 1.95, 12.9], [-4.77, -1.82, 13.03], [-7.74, 2.33, 13.23], [-3.65, 5.41, 13.39], [-6.13, 1.26, 13.59], [-4.77, 5.02, 13.72], [-5.88, 4.69, 14.11], [-5.88, 1.46, 15.59], [-10.22, 1.13, 15.97], [-3.41, -1.26, 16.1], [-9.1, 0.74, 16.3], [-7.74, 3.81, 16.46], [-7.49, 1.82, 16.66], [-6.13, -1.95, 16.79], [-4.52, 4.53, 17.18], [-7.28, 1.61, 18.67], [-6.15, 1.92, 19.02], [-4.76, 4.27, 19.19], [-5.02, 2.29, 19.31], [-3.64, -0.78, 19.45], [-8.87, 1.3, 19.8], [-4.76, -1.14, 19.79], [-5.87, -1.44, 20.19], [-8.67, 1.58, 21.79], [-7.56, 1.19, 22.13], [-3.46, 4.9, 22.31], [-6.44, 0.77, 22.4], [-5.09, 3.77, 22.42], [-4.83, 1.83, 22.84], [-6.18, 4.18, 22.81], [-4.52, -1.59, 23.27], [-1.75, 1.43, 6.51], [-14.28, -4.32, 6.73], [-13.02, -2.03, 7.32], [-13.12, -3.89, 6.94], [-14.56, -0.87, 7.26], [-3.41, 1.15, 7.38], [-15.68, -1.21, 7.61], [-3.16, 4.68, 8.05], [-3.21, 1.42, 9.44], [-2.09, 1.14, 9.83], [-11.58, -1.18, 10.03], [-0.97, 0.79, 10.19], [-13.19, -2.3, 10.28], [-12.96, -4.31, 10.52], [-14.3, -1.92, 10.64], [-15.4, -1.6, 11.04], [-4.52, 1.61, 12.51], [-3.41, 1.95, 12.9], [-2.04, 4.33, 13.03], [-2.29, 2.33, 13.23], [-11.83, -0.74, 13.39], [-0.68, 1.26, 13.59], [-12.94, -1.13, 13.72], [-14.06, -1.46, 14.11], [-14.06, -4.69, 15.59], [-4.77, 1.13, 15.97], [-14.3, -1.26, 16.1], [-3.65, 0.74, 16.3], [-2.29, 3.81, 16.46], [-2.04, 1.82, 16.66], [-3.41, 4.2, 16.79], [-12.69, -1.61, 17.18], [-1.79, 1.61, 18.68], [-14.32, -4.21, 19.1], [-12.92, -1.82, 19.18], [-13.21, -3.84, 19.52], [-14.58, -0.79, 19.43], [-3.45, 1.2, 19.71], [-15.68, -1.19, 19.82], [-3.14, 4.61, 20.25], [-3.25, 1.34, 21.73], [-2.09, 1.09, 21.98], [-11.63, -1.15, 22.33], [-0.91, 0.78, 22.16], [-13.3, -2.21, 22.37], [-13.13, -4.07, 21.83], [-14.43, -2.08, 22.85], [-1.93, 4.11, 23.29], [-12.65, 1.43, 6.51], [-11.55, 1.83, 6.73], [-7.57, -2.03, 7.32], [-10.39, 2.26, 6.94], [-9.11, -0.87, 7.26], [-11.58, -4.99, 7.38], [-10.23, -1.21, 7.61], [-11.33, -1.47, 8.05], [-11.38, -4.73, 9.44], [-12.99, 1.14, 9.83], [-6.13, -1.18, 10.03], [-11.87, 0.79, 10.19], [-7.75, -2.3, 10.28], [-10.23, 1.84, 10.52], [-8.85, -1.92, 10.64], [-9.96, -1.6, 11.04], [-12.69, -4.53, 12.51], [-11.58, -4.2, 12.9], [-10.22, -1.82, 13.03], [-10.46, -3.81, 13.23], [-6.38, -0.74, 13.39], [-11.58, 1.26, 13.59], [-7.49, -1.13, 13.72], [-8.61, -1.46, 14.11], [-11.33, 1.46, 15.59], [-12.94, -5.02, 15.97], [-8.85, -1.26, 16.1], [-14.55, 0.74, 16.3], [-10.46, -2.33, 16.46], [-10.22, -4.33, 16.66], [-11.58, -1.95, 16.79], [-7.24, -1.61, 17.18], [-12.65, 1.58, 18.61], [-11.57, 1.95, 19.03], [-7.52, -1.78, 19.18], [-10.48, 2.37, 19.39], [-9.12, -0.7, 19.56], [-11.54, -5.0, 19.57], [-10.24, -1.09, 19.89], [-11.35, -1.42, 20.28], [-11.32, -4.64, 21.56], [-12.97, 1.21, 22.05], [-6.1, -1.21, 22.19], [-11.88, 0.86, 22.49], [-7.77, -2.21, 22.43], [-10.29, 2.01, 22.84], [-8.81, -1.66, 22.79], [-9.83, -1.12, 23.16], [-10.34, -3.76, 40.9], [-10.19, -0.0, 40.9], [-11.72, -1.82, 41.52], [-10.7, 2.32, 41.52], [-7.18, -2.63, 39.46], [-13.14, -1.63, 39.47], [-8.22, -0.28, 39.36], [-14.17, 0.73, 39.36], [-10.59, -4.15, 37.31], [-9.73, -0.08, 37.31], [-11.61, -1.81, 37.38], [-10.77, 2.25, 37.37], [-7.17, -2.65, 35.33], [-13.1, -1.64, 35.33], [-8.18, -0.3, 35.33], [-14.17, 0.68, 35.33], [-10.58, -4.19, 33.29], [-9.7, -0.11, 33.29], [-11.59, -1.84, 33.29], [-10.77, 2.22, 33.29], [-7.17, -2.65, 31.26], [-13.1, -1.64, 31.26], [-8.18, -0.3, 31.26], [-14.17, 0.68, 31.26], [-10.55, -4.2, 29.26], [-9.6, -0.08, 29.16], [-11.47, -1.82, 29.32], [-10.73, 2.22, 29.2], [-7.11, -2.66, 27.17], [-13.1, -1.7, 27.39], [-8.13, -0.32, 27.06], [-14.18, 0.61, 27.29], [-10.33, -4.02, 25.65], [-10.01, -0.44, 25.37], [-11.84, -2.13, 25.29], [-10.61, 2.02, 25.22], [-3.53, -0.69, 40.9], [-3.38, 3.07, 40.9], [-4.91, 1.25, 41.52], [-3.88, 5.39, 41.52], [-0.37, 0.44, 39.46], [-6.33, 1.45, 39.47], [-1.41, 2.79, 39.36], [-7.36, 3.8, 39.36], [-3.78, -1.08, 37.31], [-2.92, 2.99, 37.31], [-4.8, 1.26, 37.38], [-3.96, 5.33, 37.37], [-0.36, 0.42, 35.33], [-6.29, 1.43, 35.33], [-1.37, 2.77, 35.33], [-7.36, 3.76, 35.33], [-3.77, -1.12, 33.29], [-2.89, 2.97, 33.29], [-4.78, 1.24, 33.29], [-3.96, 5.29, 33.29], [-0.36, 0.42, 31.26], [-6.29, 1.43, 31.26], [-1.37, 2.77, 31.26], [-7.36, 3.76, 31.26], [-3.79, -1.07, 29.25], [-2.99, 2.98, 29.28], [-4.86, 1.25, 29.16], [-3.99, 5.32, 29.25], [-0.43, 0.49, 27.21], [-6.3, 1.52, 27.03], [-1.4, 2.83, 27.32], [-7.35, 3.83, 27.18], [-3.78, -0.8, 25.36], [-2.83, 3.42, 25.35], [-4.6, 1.58, 25.14], [-1.32, -0.56, 25.16]], "largest_force_eV_per_A": 0.052}, "run_times": ["structure search with the learned potential PET-MAD and D3 (216 atoms): 592 s on 16 vCPUs (Intel Xeon).", "r²SCAN+rVV10 potentials and edges of a bulk crystal in our DFT code, 2 runs (4 to 16 atoms): 5 to 10 s each on 16 vCPUs (AMD EPYC, Intel Xeon).", "HSE06 band edges of a bulk crystal in our DFT code, 2 runs (4 to 16 atoms): 15 to 23 s each on 16 vCPUs (AMD EPYC, Intel Xeon).", "r²SCAN+rVV10 relaxation of a slab in our DFT code, 3 runs (72 to 216 atoms): 57 to 1,028 s each on 16 vCPUs (AMD EPYC).", "r²SCAN+rVV10 single point of a slab in our DFT code, 3 runs (72 to 216 atoms): 43 to 234 s each on 16 vCPUs (AMD EPYC)."]}